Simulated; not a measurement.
{"reaction": "CuCl + GeH4 → CuH(GeH3)Cl", "what": "Oxidative addition in the gas: the metal inserts into the Ge–H bond of GeH4.", "about": "One reaction of two uncharged molecules in the gas. The first is a precursor for atomic layer or chemical vapour deposition, a fragment of one or the product of its earlier exchanges, and the other a co-reactant, etchant, by-product or radical that it may meet. Such reactions run where doses overlap, and are only analogues of those on a surface. The reaction was listed by rule, so the same pair may react faster in another way, and its molecules may never have been made. Each is taken as a monomer, though some, such as BH3 and many of Al's, dimerise. Formulas show which atoms are joined, and no multiple bonds.", "method": {"program": "PySCF 2.15.1, in Gaussian basis sets with density fitting. Elements beyond Kr have scalar-relativistic core potentials, and lighter ones no relativity.", "search": "The learned potential OrbMol-v2 searched each molecule's shapes, conformers and spins. It sought the path from random guesses with the bonds half made, and by drawing the free molecules together, and followed each saddle down on both sides. Isomers of one complex are taken to interconvert freely.", "structures": "The lowest few forms of each molecule and the lowest path's saddles were relaxed in ωB97X-D3(BJ), in def2-TZVP with def2-SVP on C and H. So were that path's intermediates, and the reactants' complex and the deepest one where the potential binds them by over 34 kJ/mol, in one whole spin. That functional also gave the harmonic vibrations (by finite differences), the dipoles, the Mayer bond orders and the Hirshfeld charges, whose free atoms are spherical, spin-restricted Hartree–Fock ones.", "energies": "Single points on those structures in def2-TZVPD, with no counterpoise correction. ωB97M-V is the main method, and each molecule has the spin that is lowest in it. Open shells are unrestricted, and so is a singlet saddle, pair's complex or molecule with a partly filled d shell, where ωB97X-D3(BJ) finds that lower. Those states were tested for stability only in that functional, from which the others start. The d⁰ molecules of Cr, Ru and Os were tested too, unless a doubt says otherwise, but are taken as open shells only where all four functionals prefer that by 8 kJ/mol or more, since exact exchange favours it. Other singlet molecules are restricted and untested. r²SCAN has no exact exchange, and usually puts barriers too low. Spin–orbit coupling is left out, but for the levels of free O, OH and halogen atoms, which are from separate first-order PBE0 runs in our DFT code.", "CCSD(T)": "On restricted Hartree–Fock orbitals with a frozen core, in def2-TZVPP, plus MP2's change on going to def2-QZVPP. It isn't extrapolated to a complete basis. Transition metals' outer s and p shells, and the d shells of Ga to Br and In to I, are correlated in these valence bases with no counterpoise correction, which overbinds their saddles and complexes (by up to 26 kJ/mol, or 39%, in a few tests in MP2).", "thermal_terms": "Ideal gases at 1 bar, of rigid rotors with unscaled harmonic vibrations, each in one conformer. The entropy of modes under about 100 cm⁻¹ is damped by Grimme's formula. All the methods share these terms.", "rates": "Transition-state theory from the free reactants over each saddle, with Eckart's tunnelling. That is in series with their meeting, as hard spheres 5 Å across, and with the products' parting, by detailed balance with such a meeting (or for a single product, with its falling apart at kT/h). They're forward rates, in the limit of high pressure, with any complex in a steady state. An error of 10 kJ/mol changes one eightfold at 300 °C. The shared entropies' error can be tenfold too, and isn't in the spread."}, "known_errors": ["Against measurements on small molecules, ωB97M-V missed three of our five marks. Its reaction enthalpies are off by 7 kJ/mol on average (8%) in 27 cases with no transition metal, which passed, and by 20 (24%) in 14 with one, which missed. Its 16 rates of abstraction are off threefold on average, which passed. Its 12 other rates are off twentyfold, and their changes between like cases by 106%, which missed. The worst are its only two of transition metals: Ti(NMe2)4 with NH3 is ten million times too slow, for no known reason, and Fe(CO)4 with H2, which changes spin, 20,000 times too fast. Its 20 activation energies are off by 7 kJ/mol (42%), which missed. In that order CCSD(T), which lacks that Ti case, is off by 6%, 16%, elevenfold, eightfold and 21%. Four more cases have no calculated rate. Nearly all the rates are of silanes and germanes, and none is of Mo, W, Ru, Rh or Ir, nor of an exchange between centres, a silylation, an addition to an oxo or a transfer of O.", "In 47 random cases with a rate, most of them small, a separate search from other random starts gave one over ten times higher in 1 (2%), by 300,000 times, and over ten times lower in 2.", "DFT refines only the potential's lowest saddle for a stage, unless that fails. "], "caution": "Some of these results are doubtful; see the notes after them.", "molecules": {"CuCl": {"spin": "singlet", "charges_e": ["Cu +0.42"], "dipole_D": 5.57, "symmetry_number": 1}, "GeH4": {"spin": "singlet", "reacting_bonds": ["Ge–H 1.53 Å, order 0.96"], "charges_e": ["Ge +0.24"], "dipole_D": 0.0, "symmetry_number": 12}, "CuH(GeH3)Cl": {"spin": "triplet", "reacting_bonds": ["Cu–Ge 2.53 Å, order 0.48", "Cu–H 1.52 Å, order 0.77"], "charges_e": ["Cu +0.38"], "dipole_D": 3.65, "symmetry_number": 1}}, "the_parted_bond_in_the_product": "Ge–H 3.93 Å, order 0.02", "reaction_enthalpy_at_298_K_kJ_mol": {"ωB97M-V": 185.6, "PW6B95-D3(BJ)": 170.2, "PBE0-D3(BJ)": 156.1, "r²SCAN-D4": 109.2, "CCSD(T)": 188.5, "range": "79.3 kJ/mol, 49% of their mean size", "signs": "agree"}, "of_which_zero_point_kJ_mol": -5.3, "reaction_entropy_at_298_K_J_mol_K": -84.8, "ωB97M-V_reaction_free_energy_at_1_bar_kJ_mol": {"100 °C": 217.7, "200 °C": 226.6, "300 °C": 235.3, "400 °C": 243.8}, "paths": [{"whole_spin": "singlet", "tries": 240, "path": "None was found, which doesn't show that the reaction is slow."}, {"whole_spin": "triplet", "tries": 240, "path": "The lowest found. A lower one may exist.", "stages": [{"saddle_between": "the reactants' complex and the product, by descents in DFT", "imaginary_mode_cm-1": "1030i", "enthalpy_over_the_free_reactants_at_298_K_kJ_mol": {"ωB97M-V": 260.1, "PW6B95-D3(BJ)": 237.9, "PBE0-D3(BJ)": 221.2, "r²SCAN-D4": 180.4, "CCSD(T)": 259.9, "range": "79.7 kJ/mol, 34% of their mean size", "signs": "agree"}, "of_which_zero_point_kJ_mol": -8.5, "entropy_at_298_K_J_mol_K": -87.8, "parting": ["Ge–H 2.12 Å, order 0.15"], "forming": ["Cu–Ge 3.03 Å, order 0.26", "Cu–H 1.52 Å, order 0.82"], "charge_on_the_first_reactants_atoms_e": 0.08, "spin_on_them": 1.26, "structure_Å": "Cu 0.00 0.00 0.00; Cl 0.10 1.77 -1.14; Ge 2.43 1.36 1.20; H 3.30 1.47 -0.05; H 1.03 -0.23 1.10; H 3.22 0.74 2.37; H 1.82 2.71 1.62"}]}], "rates": {"whole_spin": "triplet", "caution": "The singlet path has no rate, and may lie lower, so the real rate may be far higher than the one given.", "°C": [100, 200, 300, 400], "log10_rate_constant_cm3_per_molecule_and_s": {"ωB97M-V": [-47.1, -39.4, -34.3, -30.7], "PW6B95-D3(BJ)": [-44.0, -37.0, -32.3, -29.0], "PBE0-D3(BJ)": [-41.7, -35.1, -30.8, -27.7], "r²SCAN-D4": [-36.0, -30.6, -27.1, -24.5], "CCSD(T)": [-47.1, -39.4, -34.3, -30.7], "range": [11.1, 8.8, 7.2, 6.2]}, "ωB97M-V_log10_chance_per_collision": [-37.7, -30.0, -25.0, -21.4], "ωB97M-V_limited_at_300_°C_by": "a saddle", "ωB97M-V_tunnelling_factor_at_the_highest_saddle": [2.1, 1.6, 1.3, 1.2]}, "doubts": ["A single product has to lose its energy in collisions, so at a reactor's low pressure the rate can be far lower, or the product may fall apart in another way.", "The singlet path has no rate, and may lie lower, so the real rate may be far higher than the one given.", "Some of these results are doubtful; see the notes after them."], "notes_on_the_results": {"caution": ["No singlet minimum was found for CuH(GeH3)Cl. In ωB97X-D3(BJ) every such start rearranged, the best to a form at least 283 kJ/mol lower, in which a new Ge–H bond has formed. So the values below are for a high-lying triplet, and not for what the pair would really form."], "doubts": ["CCSD(T) is unsure for CuH(GeH3)Cl, whose T1 diagnostic is 0.066.", "In ωB97X-D3(BJ) CuH(GeH3)Cl has a singlet form at least 283 kJ/mol lower, in which a new Ge–H bond has formed, so it may not last.", "CCSD(T) is unsure for the triplet saddle, whose T1 diagnostic is 0.049.", "The rate is the triplet path's, which the reactants in their lowest spins can reach only by a change of spin. That crossing wasn't calculated, and can make it far slower."]}, "run_times": ["search over shapes, conformers and spins, with the learned potential OrbMol-v2, 3 runs (2 to 7 atoms): 8 to 39 s each on 4 vCPUs (AMD EPYC, Intel Xeon).", "ωB97X-D3(BJ) relaxations and vibrations, and single points in four functionals, in PySCF, 2 runs (2 to 7 atoms): 22 to 697 s each on 16 vCPUs (AMD EPYC, Intel Xeon).", "ωB97X-D3(BJ) relaxations and vibrations, and single points in four functionals, in PySCF (5 atoms): 24 s on 4 vCPUs (AMD EPYC).", "search for a reaction's path, with the learned potential OrbMol-v2, 4 runs (7 atoms): 107 to 258 s each on 16 vCPUs (AMD EPYC, Intel Xeon).", "ωB97X-D3(BJ) saddle search and vibrations, and single points in four functionals, in PySCF (7 atoms): 1,224 s on 8 vCPUs (AMD EPYC).", "CCSD(T) in a triple-zeta basis, and MP2 in that and a quadruple-zeta one, in PySCF, 2 runs (7 atoms): 2,060 to 2,512 s each on 16 vCPUs (AMD EPYC).", "CCSD(T) in a triple-zeta basis, and MP2 in that and a quadruple-zeta one, in PySCF, 2 runs (2 to 5 atoms): 44 to 59 s each on 4 vCPUs (AMD EPYC)."]}